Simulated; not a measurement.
{"series": "Adsorption of the monoaminosilanes on Si(100)-(2×1), with one OH and one H on each dimer, and every OH on the same side of the row", "what_changes": "the amino group", "about": "These values are gathered from the members' own records, and the series may have further members that aren't given here. A pair of members is compared in the methods that have both. The methods disagree on it if two put it in opposite orders, each by more than any stated margin, and it's otherwise too close to tell if one is within that margin. Signs are counted likewise. A percentage is null where the mean size is within the margin. Agreement between methods doesn't show that they're right.", "quantities": [{"quantity": "adsorption energy, in eV", "methods_and_checks": ["Plane-wave PAW DFT, with one adsorbate in a periodic slab's cell. A learned potential proposed the poses, r²SCAN+rVV10 relaxed the best, and the other functionals took its lowest structure, which they relaxed again on metals and left as it was elsewhere, so another form may be lower in them. Each value is for the lowest structure found in which the adsorbate stays whole, counted from the clean slab and the free adsorbate, and is negative for binding. A member that reacted in every start, or in effect in its lowest structure, is missing. Reactions weren't searched for and no barrier was calculated, so a member with no remark on a lower product may be only metastable too. Members can also differ in their cell, as each one's coverage shows, and unlike surfaces in their slab's thickness and in how fully they're ended."], "members": [{"member": "SiH3(NMe2)", "note": "0.8 per nm²; hydrogen-bonded; counted from a metastable form of the clean slab; its class is unchecked against measurements", "r²SCAN+rVV10": -0.62, "rev-vdW-DF2": -0.62, "RPBE-D3": -0.55, "HSE06-D3": -0.67, "ωB97M-V": -0.64}, {"member": "SiH3(NEt2)", "note": "0.8 per nm²; hydrogen-bonded; counted from a metastable form of the clean slab; its class is unchecked against measurements", "r²SCAN+rVV10": -0.67, "rev-vdW-DF2": -0.67, "RPBE-D3": -0.62, "HSE06-D3": -0.7, "ωB97M-V": -0.68}, {"member": "SiH3(NiPr2)", "note": "0.8 per nm²; hydrogen-bonded; counted from a metastable form of the clean slab; its class is unchecked against measurements", "r²SCAN+rVV10": -0.71, "rev-vdW-DF2": -0.67, "RPBE-D3": -0.63, "HSE06-D3": -0.72, "ωB97M-V": -0.75}, {"member": "SiH3(NSi2H6)", "note": "0.8 per nm²; hydrogen-bonded; counted from a metastable form of the clean slab; its class is unchecked against measurements", "r²SCAN+rVV10": -0.59, "rev-vdW-DF2": -0.56, "RPBE-D3": -0.5, "HSE06-D3": -0.72, "ωB97M-V": -0.69}], "agreement": {"margin": 0.05, "all methods": {"on_each_member's_sign": {"agree": 4, "disagree": 0}, "on_each_pair's_order": {"agree": 0, "disagree": 0, "too_close_to_tell": 6}}, "rev-vdW-DF2 against r²SCAN+rVV10": {"on_each_member's_sign": {"agree": 4, "disagree": 0}, "on_each_pair's_order": {"agree": 2, "disagree": 0, "too_close_to_tell": 4}, "mean_difference": 0.0175, "mean_absolute_difference_as_percent_of_the_mean_size": 2.7, "mean_absolute_difference_in_changes_between_members_as_percent_of_their_mean_size": 36.6}, "RPBE-D3 against r²SCAN+rVV10": {"on_each_member's_sign": {"agree": 4, "disagree": 0}, "on_each_pair's_order": {"agree": 3, "disagree": 0, "too_close_to_tell": 3}, "mean_difference": 0.0725, "mean_absolute_difference_as_percent_of_the_mean_size": 11.2, "mean_absolute_difference_in_changes_between_members_as_percent_of_their_mean_size": 31.7}, "HSE06-D3 against r²SCAN+rVV10": {"on_each_member's_sign": {"agree": 4, "disagree": 0}, "on_each_pair's_order": {"agree": 0, "disagree": 0, "too_close_to_tell": 6}, "mean_difference": -0.055, "mean_absolute_difference_as_percent_of_the_mean_size": 8.5, "mean_absolute_difference_in_changes_between_members_as_percent_of_their_mean_size": 92.7}, "ωB97M-V against r²SCAN+rVV10": {"on_each_member's_sign": {"agree": 4, "disagree": 0}, "on_each_pair's_order": {"agree": 2, "disagree": 0, "too_close_to_tell": 4}, "mean_difference": -0.0425, "mean_absolute_difference_as_percent_of_the_mean_size": 6.6, "mean_absolute_difference_in_changes_between_members_as_percent_of_their_mean_size": 70.7}}}]}